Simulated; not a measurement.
{"formula": "FrP3O8", "space_group": "P-3", "property": "effective masses", "method": {"name": "r²SCAN without spin–orbit coupling or phonons, as the bare bands' conductivity masses, averaged over each edge's carriers at 300 K", "program": "The DFT code and BoltzTraP2 26.3.1"}, "notes": ["A carrier's mass is the harmonic mean over directions.", "The distance to the next band is the least at one k-point, among the states within 0.1 eV of the edge.", "Spin–orbit coupling on its heavy atoms can change the masses markedly.", "The remaining notes are on the crystal's structure and ground state.", "Nearly all the compounds of Fr from which the hull is built are copies of like elements' compounds, so a missing competing phase is likelier than usual.", "The gap in r²SCAN is typically 20 to 30% too narrow, by our tests."], "caution": "Some of these results are doubtful; see the notes after them.", "values": {"electron_mass_mₑ": 0.49, "electron_density_of_states_mass_mₑ": 0.48, "effective_density_of_conduction_states_at_300_K_per_cm3": 8.5e+18, "conduction_bottom_at": "Γ", "distance_to_the_next_conduction_band_eV": 1.63, "hole_mass_mₑ": 4.1, "hole_masses_by_direction_mₑ": {"in the ab plane": 4.5, "along c": 3.4}, "hole_density_of_states_mass_mₑ": 6.5, "effective_density_of_valence_states_at_300_K_per_cm3": 4.1e+20, "valence_top_at": "A", "distance_to_the_next_valence_band_eV": 0.0}, "structure": {"cell": {"a": 4.558, "c": 9.474}, "sites": [["Fr", "1a", 0, 0, 0], ["P", "1b", 0, 0, 0.5], ["P", "2d", "1/3", "2/3", 0.3364], ["O", "2d", "1/3", "2/3", 0.1803], ["O", "6g", 0.0479, 0.3218, 0.3954]], "relaxed_in": "r²SCAN", "starting_structure": "a guess, made by putting other elements into another crystal's structure, with its cell estimated from like compounds, by learned potentials and a fit to DFT's volumes"}, "ground_state": {"method": "r²SCAN", "program": "dft", "energy_above_hull_meV_per_atom": 5, "magnetic_order": "none"}, "notes_on_the_results": {"notes": ["Two bands meet at the valence top, to within 5 meV."], "on_the_method": {"known_error": "We have no test on bands as narrow as its holes', whose masses depend strongly on the functional, and whose real carriers often hop as small polarons, while in our tests the electrons' masses of 12 semiconductors were 8% off HSE06's."}}, "run_times": {"this_property": ["r²SCAN single point with band energies, 2 runs (12 atoms, 75 k-points): 8 s (bands at 68 k-points) and 11 s (bands at 81 k-points) on 4 vCPUs (AMD EPYC).", "r²SCAN single point with band energies, 3 runs (12 atoms, 75 k-points): from 6 s (bands at 296 k-points) to 17 s (bands at 320 k-points) on 16 vCPUs, summing to 38 s.", "BoltzTraP2, band interpolation and Boltzmann transport (12 atoms, 4 bands, 409 irreducible k-points): 6 s on 4 vCPUs (Intel Xeon).", "Together these used 12 vCPU-minutes."]}}